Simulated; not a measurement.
{"series": "Core-level shifts of the host's atoms around a guest on a site of In next to Zr on a site of In in bixbyite In₂O₃", "what_changes": "the guest and the charge, and with them at times the shape or the kind of site", "about": "These values are gathered from the members' own records, and the series may have further members that aren't given here. A pair of members is compared in the methods that have both. The methods disagree on it if two put it in opposite orders, each by more than any stated margin, and it's otherwise too close to tell if one is within that margin. Signs are counted likewise. A percentage is null where the mean size is within the margin. Agreement between methods doesn't show that they're right.", "quantities": [{"quantity": "the O 1s shift of any O that is bonded to H, or else of the defect's own O, or else of the one whose bonds it changes most, or if our count of bonds finds none, of the one within 5.5 Å that has the largest initial-state shift, against its own site in the perfect crystal (or, if it's on none, the mean of the sites), in eV", "methods_and_checks": ["Each is a ΔSCF shift in VASP, with a whole core hole, on r²SCAN's structure in a cell of 160 sites, and is positive for a higher binding energy. A small v is a vacancy. This method missed its lab check: r²SCAN's shifts of hosts' atoms were a mean 56% off those measured for the same bonds at surfaces, at interfaces and in films, mostly too large at charged defects and too small at neutral ones, and its shifts of guests were 89% off. That of Si–H in silicon had the wrong sign, and no metal's line was checked."], "members": [{"member": "Al_In–Zr_In(+1)", "note": "The O is on or near a site of its own, 2.0 Å from the nearest part of the defect, and has 1 Al at 2.03 Å, 1 Zr at 2.08 Å and 2 In at 2.30 to 2.32 Å. The site of In that holds Al is of kind 1 of 2, which has 6 O at 2.18 Å in the perfect crystal. The site of In that holds Zr is of kind 2 of 2, which has 6 O at 2.13 to 2.23 Å in the perfect crystal.", "r²SCAN": 0.39, "HSE06": 0.38, "PBEsol": 0.37}, {"member": "Ga_In–Zr_In(+1)", "note": "The O is on or near a site of its own, 2.1 Å from the nearest part of the defect, and has 1 Zr at 2.08 Å, 1 Ga at 2.11 Å and 2 In at 2.29 Å. The site of In that holds Ga is of kind 1 of 2, which has 6 O at 2.18 Å in the perfect crystal. The site of In that holds Zr is of kind 2 of 2, which has 6 O at 2.13 to 2.23 Å in the perfect crystal.", "r²SCAN": 0.39, "HSE06": 0.4, "PBEsol": 0.37}, {"member": "Mg_In–Zr_In(0)", "note": "The O is on or near a site of its own, 2.1 Å from the nearest part of the defect, and has 2 In at 2.13 to 2.20 Å, 1 Zr at 2.14 Å and 1 Mg at 2.20 Å. The site of In that holds Mg is of kind 1 of 2, which has 6 O at 2.18 Å in the perfect crystal. The site of In that holds Zr is of kind 2 of 2, which has 6 O at 2.13 to 2.23 Å in the perfect crystal.", "r²SCAN": -0.1, "HSE06": -0.1, "PBEsol": -0.11}, {"member": "Zn_In–Zr_In(0)", "note": "The O is on or near a site of its own, 2.1 Å from the nearest part of the defect, and has 2 In at 2.13 to 2.19 Å, 1 Zr at 2.14 Å and 1 Zn at 2.24 Å. The site of In that holds Zn is of kind 1 of 2, which has 6 O at 2.18 Å in the perfect crystal. The site of In that holds Zr is of kind 2 of 2, which has 6 O at 2.13 to 2.23 Å in the perfect crystal.", "r²SCAN": -0.14, "HSE06": -0.13, "PBEsol": -0.14}], "agreement": {"margin": 0.1, "all methods": {"on_each_member's_sign": {"agree": 3, "disagree": 0, "too_close_to_tell": 1}, "on_each_pair's_order": {"agree": 4, "disagree": 0, "too_close_to_tell": 2}}, "HSE06 against r²SCAN": {"on_each_member's_sign": {"agree": 3, "disagree": 0, "too_close_to_tell": 1}, "on_each_pair's_order": {"agree": 4, "disagree": 0, "too_close_to_tell": 2}, "mean_difference": 0.0025, "mean_absolute_difference_as_percent_of_the_mean_size": 2.9, "mean_absolute_difference_in_changes_between_members_as_percent_of_their_mean_size": 3.4}, "PBEsol against r²SCAN": {"on_each_member's_sign": {"agree": 3, "disagree": 0, "too_close_to_tell": 1}, "on_each_pair's_order": {"agree": 4, "disagree": 0, "too_close_to_tell": 2}, "mean_difference": -0.0125, "mean_absolute_difference_as_percent_of_the_mean_size": 4.9, "mean_absolute_difference_in_changes_between_members_as_percent_of_their_mean_size": 3.4}}}]}